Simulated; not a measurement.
{"material": "I-42d CuInS₂(110) on F-43m DyNiSb(110)", "family": "junctions of semiconductors and insulators", "design": {"substrate": "DyNiSb", "film": "CuInS2", "fit": 1}, "method": "One abrupt interface between two stoichiometric slabs in vacuum, at 0 K, with the film strained to the substrate. Indices are on the axes of each space group's standard setting. Each crystal was relaxed beforehand in r²SCAN+rVV10 in VASP. The learned potential PET-MAD ranked its faces and endings, and with D3 chose the arrangement, and but for magnetic metals and some other magnets set the film's thinning and inner displacements and each slab's far face, which DFT holds as they are. r²SCAN+rVV10 in our DFT code (PAW, 480 eV, dipole correction) relaxed up to 6 Å on each side of the interface, and the same atoms of each slab alone, for up to three pairs of endings. The values are those of the pair with the highest work of separation less the cost of its two cuts, which is the potential's less what the bare slabs gain in DFT. Band edges are those of the unstrained bulk crystals in HSE06, plus any spin–orbit shift from r²SCAN in VASP, lined up by the atoms' potentials in each slab's middle, and followed to the interface along any field there.", "check_against_measurements": {"summary": "The valence offsets were compared with published measurements on 103 pairs, whatever face was measured, and the conduction offsets on 40, many of them derived from measured gaps. They were 0.91 and 0.93 eV off (root mean square). Half of the valence offsets were within 0.38 eV, but 19 missed by over 1 eV, and the worst by 3.9 eV. Sorted afterwards, those with a face that is said to be made neutral by a partly filled plane, or with a warning of a field, did no better than predicting no change, and those with a gap of over 6 eV were about 1.2 eV off. The work and the dipole are unchecked. About a fifth of the library was added after this comparison: most of its magnets, ordered alloys and semimetals, every crystal of over 24 atoms, and those with Pr, Nd or a noble gas.", "properties": {"valence offset": {"bar": "missed, with a mean error in a change of 0.92 eV, against a bar of 0.35 and 1.76 for predicting no change", "least_change_taken_as_resolved": "0.95 eV"}, "conduction offset": {"bar": "missed, with a mean error in a change of 0.70 eV, against a bar of 0.35 and 1.42 for predicting no change", "least_change_taken_as_resolved": "0.95 eV"}}}, "known_limit": "Where our DFT code holds a lanthanide's 4f shell in the core, it uses pslibrary's PAW files with an added f projector. That projector was set by agreement with VASP, so a repeat in VASP isn't wholly independent. Our DFT code often warns that a k-mesh, which is shifted off Γ, lacks the crystal's symmetry. For 107 bulk crystals with that warning, the HSE06 gaps were within 0.1 eV of VASP's. Its effect on the slabs is untested.", "warnings": ["The 4f electrons of Dy are held in the core, as for a trivalent atom, by pslibrary's PAW files with an added f projector that was set by agreement with VASP.", "Nothing tests how far the two crystals would react in time, or whether this interface could be grown. Other faces, endings or oxygen contents can give very different values."], "caution": "Some of these results are doubtful; see the notes after them.", "substrate": {"formula": "DyNiSb", "space_group": "F-43m", "lattice_lengths_A": [6.294, 6.294, 6.294], "face": "(110)", "cells_in_the_ending": 1, "outer_planes_before_relaxing": "DyNiSb, DyNiSb at 2.2 Å", "on_the_relaxed_bare_face": "each element's outermost atom lies at a depth of 0.0 Å for Sb, 0.1 Å for Dy and 0.3 Å for Ni", "hse06_gap_eV": 0.43, "r2scan_rvv10_gap_without_spin_orbit_coupling_eV": 0.41, "spin_orbit_coupling_included": true, "bare_ionisation_energy_eV": 3.86, "bare_electron_affinity_eV": 3.43}, "film": {"formula": "CuInS2", "space_group": "I-42d", "lattice_lengths_A": [5.497, 5.497, 11.102], "face": "(110)", "cells_in_the_ending": 1, "outer_planes_before_relaxing": "CuInS₂, CuInS₂ at 2.1 Å", "on_the_relaxed_bare_face": "each element's outermost atom lies at a depth of 0.0 Å for S, 0.7 Å for In and 0.8 Å for Cu", "note": "The lattice lengths are the unstrained crystal's, and the bare levels the strained film's.", "hse06_gap_eV": 1.19, "r2scan_rvv10_gap_without_spin_orbit_coupling_eV": 0.36, "spin_orbit_coupling_included": true, "bare_ionisation_energy_eV": 5.82, "bare_electron_affinity_eV": 4.63}, "fit": "2 cells of CuInS₂(110) on 3 of DyNiSb(110), with [1-10] along [1-1-2], in 84.0 Å² and 186 atoms; the film is strained by −0.9% and −1.8% in the plane and +1.5% along its normal", "values": {"valence_offset_eV": -0.76, "conduction_offset_eV": -0.01, "work_of_separation_J_per_m2": 1.47, "shortest_distance_across_A": 2.29, "interface_dipole_eV": 1.19, "alignment": "between types I and II, as the two conduction edges are nearly level"}, "standard_errors": {}, "definitions": {"valence_offset_eV": "The film's valence edge less the substrate's.", "conduction_offset_eV": "The film's conduction edge less the substrate's.", "work_of_separation_J_per_m2": "The energy to part the interface into two relaxed slabs, with the film still strained.", "shortest_distance_across_A": "The shortest distance between an atom of the substrate and one of the film.", "interface_dipole_eV": "How far joining raises the film's levels against the substrate's, from where a common vacuum level puts them."}, "search": ["the learned potential PET-MAD, with D3's dispersion, relaxed 32 placings, and has a work of separation of 1.55 J/m² for this one", "DyNiSb ends, before relaxing and in one cell of its face, in DyNiSb, DyNiSb at 2.2 Å", "CuInS₂ ends, before relaxing and in one cell of its face, in CuInS₂, CuInS₂ at 2.1 Å", "the potential has no spin, and was given Y in place of Dy"], "other_endings": [], "bonding": "shortest distance across 2.29 Å (S–Ni, the film's atom first); contacts within 1.17 times their covalent radii and 0.7 Å of both atoms' shortest: S–Ni 1.2 per nm² at 2.29 Å, In–Ni 2.4 per nm² at 2.44–2.45 Å, Cu–Sb 1.2 per nm² at 2.65 Å, S–Sb 1.2 per nm² at 2.65 Å, S–Dy 6.0 per nm² at 2.73–3.37 Å, Cu–Dy 2.4 per nm² at 2.94–3.38 Å", "structure": {"cell_A": [[4.45, 6.294, 0.0], [-8.901, 6.294, 0.0], [0.0, 0.0, 57.6]], "symbols": "Dy Ni Sb Dy Ni Sb Dy Ni Sb Dy Ni Sb Dy Ni Sb Dy Ni Sb Dy Ni Sb Dy Ni Sb Dy Ni Sb Dy Ni Sb Dy Ni Sb Dy Ni Sb Dy Ni Sb Dy Ni Sb Dy Ni Sb Dy Ni Sb Dy Ni Sb Dy Ni Sb Dy Ni Sb Dy Ni Sb Dy Ni Sb Dy Ni Sb Dy Ni Sb Dy Ni Sb Dy Ni Sb Dy Ni Sb Dy Ni Sb Dy Ni Sb Dy Ni Sb Dy Ni Sb S Cu In S S Cu In S S Cu In S S Cu In S S Cu In S S Cu In S S Cu In S S Cu In S S Cu In S S Cu In S S Cu In S S Cu In S S Cu In S S Cu In S S Cu In S S Cu In S S Cu In S S Cu In S S Cu In S S Cu In S S Cu In S S Cu In S S Cu In S S Cu In S", "substrate_atoms": 90, "positions_from_the_learned_potential_A": [[-2.23, 9.49, 6.67], [-4.45, 7.8, 6.86], [-2.23, 6.36, 6.61], [-4.45, 6.29, 8.93], [-2.23, 10.99, 8.92], [-4.45, 3.16, 8.9], [-2.23, 9.44, 11.16], [-0.0, 7.87, 11.16], [-2.23, 6.29, 11.16], [-4.45, 6.29, 13.38], [-6.68, 4.72, 13.38], [-4.45, 9.44, 13.38], [-2.23, 9.44, 15.61], [-4.45, 7.87, 15.61], [-2.23, 6.29, 15.61], [-4.45, 6.29, 17.83], [-6.68, 4.72, 17.83], [-4.45, 9.44, 17.83], [-2.23, 9.44, 20.06], [-4.45, 7.87, 20.06], [-2.23, 6.29, 20.06], [-4.44, 6.29, 22.3], [-6.67, 4.74, 22.25], [-4.48, 9.43, 22.25], [-2.26, 9.41, 24.4], [-4.45, 7.83, 24.54], [-2.23, 6.29, 24.6], [-4.44, 6.58, 27.1], [-6.56, 4.71, 26.57], [-4.38, 9.57, 26.6], [2.22, 3.19, 6.67], [-0.0, 1.51, 6.86], [-6.68, 6.36, 6.61], [-4.45, 12.58, 8.93], [2.22, 4.7, 8.92], [-4.45, 9.45, 8.9], [2.23, 3.15, 11.16], [-4.45, 7.87, 11.16], [-6.68, 6.29, 11.16], [0.0, 0.0, 13.38], [2.23, 4.72, 13.38], [-0.0, 3.15, 13.38], [2.23, 3.15, 15.61], [-0.0, 1.57, 15.61], [-6.68, 6.29, 15.61], [0.0, 0.0, 17.83], [2.23, 4.72, 17.83], [-0.0, 3.15, 17.83], [2.23, 3.15, 20.06], [-0.0, 1.57, 20.06], [-6.68, 6.29, 20.06], [-4.45, 12.58, 22.32], [2.21, 4.73, 22.27], [0.01, 3.14, 22.26], [2.21, 3.14, 24.49], [0.02, 1.53, 24.56], [-6.64, 6.31, 24.58], [4.42, 6.31, 26.93], [2.1, 4.78, 26.56], [-0.07, 3.18, 26.77], [-2.23, 3.19, 6.67], [-0.0, 7.8, 6.86], [2.23, 6.36, 6.61], [0.0, 6.29, 8.93], [-2.23, 4.7, 8.92], [-0.0, 3.16, 8.9], [-2.23, 3.15, 11.16], [-0.0, 1.57, 11.16], [2.23, 6.29, 11.16], [-0.0, 6.29, 13.38], [-2.23, 4.72, 13.38], [-4.45, 3.15, 13.38], [-2.23, 3.15, 15.61], [0.0, 7.87, 15.61], [2.23, 6.29, 15.61], [-0.0, 6.29, 17.83], [-2.23, 4.72, 17.83], [-4.45, 3.15, 17.83], [-2.23, 3.15, 20.06], [0.0, 7.87, 20.06], [2.23, 6.29, 20.06], [-0.01, 6.3, 22.32], [-2.21, 4.73, 22.27], [-4.44, 3.14, 22.29], [-2.15, 3.12, 24.46], [-0.01, 7.85, 24.66], [2.18, 6.31, 24.57], [-0.12, 6.37, 27.09], [-2.29, 4.7, 26.67], [-4.43, 3.41, 26.48], [-1.1, 2.38, 50.86], [-5.26, 7.75, 50.15], [-2.88, 10.99, 50.25], [-5.34, 5.72, 50.99], [0.04, 8.92, 48.86], [-4.62, 4.97, 48.97], [-0.01, 1.62, 48.79], [-2.33, 5.47, 48.64], [-5.59, 5.55, 46.94], [-1.1, 4.84, 46.81], [-5.57, 8.02, 46.82], [-1.01, 2.55, 46.7], [-2.13, 5.71, 44.96], [-2.22, 8.0, 44.85], [-4.45, 4.86, 44.84], [-0.04, 8.68, 44.73], [-1.15, 2.38, 42.99], [-5.56, 8.0, 42.87], [-1.12, 4.86, 42.87], [-5.47, 5.71, 42.76], [0.09, 8.86, 41.01], [-4.45, 4.85, 40.9], [-2.23, 8.0, 40.9], [-2.27, 5.53, 40.78], [-5.6, 5.53, 39.04], [-1.11, 4.85, 38.93], [-5.57, 8.0, 38.92], [-1.02, 2.57, 38.81], [-2.13, 5.71, 37.07], [-2.22, 8.0, 36.95], [-4.45, 4.86, 36.95], [-0.04, 8.68, 36.84], [-1.15, 2.38, 35.09], [-5.56, 8.0, 34.98], [-1.12, 4.86, 34.98], [-5.47, 5.71, 34.86], [0.19, 8.78, 33.07], [-4.31, 4.75, 33.18], [-2.14, 7.99, 33.06], [-2.22, 5.54, 32.83], [-5.53, 5.31, 31.28], [-1.29, 5.08, 30.65], [-5.52, 7.76, 31.25], [-1.06, 2.77, 30.86], [-2.39, 5.69, 28.71], [-2.08, 7.79, 29.38], [-6.56, 4.98, 28.98], [-0.03, 8.51, 28.83], [-3.32, 8.67, 50.86], [1.42, 7.75, 50.15], [-0.66, 4.7, 50.25], [1.34, 5.72, 50.99], [-6.64, 8.92, 48.86], [2.06, 4.97, 48.97], [-2.23, 7.92, 48.79], [-4.56, 11.77, 48.64], [1.08, 5.55, 46.94], [-3.32, 11.13, 46.81], [1.11, 8.02, 46.82], [-3.24, 8.84, 46.7], [-4.36, 12.01, 44.96], [0.0, 1.7, 44.85], [2.22, 4.86, 44.84], [-6.72, 8.68, 44.73], [-3.38, 8.68, 42.99], [1.12, 8.0, 42.87], [-3.34, 11.15, 42.87], [1.2, 5.71, 42.76], [-6.58, 8.86, 41.01], [2.23, 4.85, 40.9], [-0.0, 1.71, 40.9], [-4.49, 11.82, 40.78], [1.07, 5.53, 39.04], [-3.33, 11.15, 38.93], [1.11, 8.0, 38.92], [-3.25, 8.86, 38.81], [-4.36, 12.01, 37.07], [0.0, 1.7, 36.95], [2.22, 4.86, 36.95], [-6.72, 8.68, 36.84], [-3.38, 8.68, 35.09], [1.12, 8.0, 34.98], [-3.34, 11.15, 34.98], [1.2, 5.71, 34.86], [-6.62, 8.86, 33.17], [2.09, 4.83, 32.93], [-0.06, 1.79, 32.94], [-4.64, 11.88, 33.03], [0.96, 5.47, 31.05], [-3.34, 11.11, 31.36], [1.21, 7.93, 30.94], [-3.26, 8.81, 31.0], [-4.5, 12.24, 29.65], [0.19, 1.92, 29.16], [2.25, 4.68, 28.99], [-6.44, 8.38, 29.11]], "relaxed_positions_A": [[-2.23, 9.49, 6.67], [-4.45, 7.8, 6.86], [-2.23, 6.36, 6.61], [-4.45, 6.29, 8.93], [-2.23, 10.99, 8.92], [-4.45, 3.16, 8.9], [-2.23, 9.44, 11.16], [0.0, 7.87, 11.16], [-2.23, 6.29, 11.16], [-4.45, 6.29, 13.38], [-6.68, 4.72, 13.38], [-4.45, 9.44, 13.38], [-2.23, 9.44, 15.61], [-4.45, 7.87, 15.61], [-2.23, 6.29, 15.61], [-4.45, 6.29, 17.83], [-6.68, 4.72, 17.83], [-4.45, 9.44, 17.83], [-2.23, 9.44, 20.06], [-4.45, 7.87, 20.06], [-2.23, 6.29, 20.06], [-4.45, 6.29, 22.29], [-6.68, 4.73, 22.25], [-4.47, 9.44, 22.25], [-2.23, 9.38, 24.39], [-4.46, 7.85, 24.52], [-2.25, 6.27, 24.57], [-4.44, 6.55, 27.04], [-6.61, 4.68, 26.55], [-4.41, 9.6, 26.52], [2.22, 3.19, 6.67], [-0.0, 1.51, 6.86], [-6.68, 6.36, 6.61], [-4.45, 12.58, 8.93], [2.22, 4.7, 8.92], [-4.45, 9.45, 8.9], [2.23, 3.15, 11.16], [-4.45, 7.87, 11.16], [-6.68, 6.29, 11.16], [0.0, 0.0, 13.38], [2.23, 4.72, 13.38], [0.0, 3.15, 13.38], [2.23, 3.15, 15.61], [0.0, 1.57, 15.61], [-6.68, 6.29, 15.61], [0.0, 0.0, 17.83], [2.23, 4.72, 17.83], [0.0, 3.15, 17.83], [2.23, 3.15, 20.06], [0.0, 1.57, 20.06], [-6.68, 6.29, 20.06], [-4.46, 12.58, 22.31], [2.21, 4.73, 22.26], [0.0, 3.14, 22.24], [2.18, 3.11, 24.46], [0.0, 1.53, 24.53], [-6.66, 6.29, 24.55], [4.4, 6.32, 26.89], [2.13, 4.73, 26.53], [-0.08, 3.18, 26.71], [-2.23, 3.19, 6.67], [-0.0, 7.8, 6.86], [2.23, 6.36, 6.61], [0.0, 6.29, 8.93], [-2.23, 4.7, 8.92], [-0.0, 3.16, 8.9], [-2.23, 3.15, 11.16], [0.0, 1.57, 11.16], [2.23, 6.29, 11.16], [0.0, 6.29, 13.38], [-2.23, 4.72, 13.38], [-4.45, 3.15, 13.38], [-2.23, 3.15, 15.61], [0.0, 7.87, 15.61], [2.23, 6.29, 15.61], [0.0, 6.29, 17.83], [-2.23, 4.72, 17.83], [-4.45, 3.15, 17.83], [-2.23, 3.15, 20.06], [0.0, 7.87, 20.06], [2.23, 6.29, 20.06], [-0.01, 6.3, 22.31], [-2.22, 4.73, 22.26], [-4.44, 3.14, 22.26], [-2.17, 3.1, 24.44], [-0.01, 7.85, 24.6], [2.18, 6.28, 24.54], [-0.1, 6.36, 27.03], [-2.28, 4.69, 26.63], [-4.43, 3.41, 26.46], [-1.06, 2.41, 50.86], [-5.22, 7.79, 50.15], [-2.85, 11.03, 50.25], [-5.3, 5.76, 50.99], [0.08, 8.96, 48.86], [-4.58, 5.01, 48.97], [0.03, 1.66, 48.79], [-2.3, 5.51, 48.64], [-5.56, 5.58, 46.94], [-1.06, 4.87, 46.81], [-5.53, 8.06, 46.81], [-0.98, 2.59, 46.7], [-2.1, 5.75, 44.96], [-2.19, 8.03, 44.85], [-4.42, 4.89, 44.84], [-0.0, 8.71, 44.73], [-1.11, 2.42, 42.99], [-5.52, 8.04, 42.87], [-1.08, 4.89, 42.87], [-5.44, 5.75, 42.75], [0.13, 8.9, 41.01], [-4.41, 4.89, 40.9], [-2.19, 8.04, 40.9], [-2.23, 5.57, 40.78], [-5.56, 5.57, 39.04], [-1.07, 4.89, 38.92], [-5.53, 8.04, 38.92], [-0.99, 2.6, 38.81], [-2.1, 5.75, 37.07], [-2.19, 8.03, 36.95], [-4.42, 4.89, 36.95], [-0.0, 8.71, 36.83], [-1.11, 2.42, 35.09], [-5.52, 8.04, 34.98], [-1.08, 4.89, 34.98], [-5.44, 5.75, 34.86], [0.23, 8.83, 33.06], [-4.28, 4.79, 33.16], [-2.1, 8.03, 33.05], [-2.18, 5.58, 32.83], [-5.48, 5.39, 31.27], [-1.28, 5.13, 30.61], [-5.47, 7.83, 31.22], [-1.0, 2.82, 30.84], [-2.41, 5.71, 28.67], [-2.05, 7.77, 29.4], [-6.54, 5.05, 28.96], [0.01, 8.46, 28.8], [-3.29, 8.71, 50.86], [1.45, 7.79, 50.15], [-0.62, 4.74, 50.25], [1.37, 5.76, 50.99], [-6.6, 8.96, 48.86], [2.1, 5.01, 48.97], [-2.2, 7.95, 48.79], [-4.52, 11.8, 48.64], [1.12, 5.58, 46.94], [-3.29, 11.17, 46.81], [1.15, 8.06, 46.81], [-3.2, 8.88, 46.7], [-4.32, 12.04, 44.96], [0.04, 1.74, 44.85], [2.26, 4.89, 44.84], [-6.68, 8.71, 44.73], [-3.34, 8.71, 42.99], [1.15, 8.04, 42.87], [-3.3, 11.19, 42.87], [1.24, 5.75, 42.75], [-6.55, 8.9, 41.01], [2.27, 4.89, 40.9], [0.03, 1.75, 40.9], [-4.45, 11.86, 40.78], [1.11, 5.57, 39.04], [-3.3, 11.18, 38.92], [1.15, 8.04, 38.92], [-3.21, 8.9, 38.81], [-4.32, 12.04, 37.07], [0.04, 1.74, 36.95], [2.26, 4.89, 36.95], [-6.68, 8.71, 36.83], [-3.34, 8.71, 35.09], [1.15, 8.04, 34.98], [-3.3, 11.19, 34.98], [1.24, 5.75, 34.86], [-6.57, 8.9, 33.15], [2.14, 4.87, 32.94], [-0.01, 1.82, 32.93], [-4.59, 11.92, 33.01], [0.99, 5.52, 31.1], [-3.29, 11.18, 31.32], [1.26, 7.97, 30.93], [-3.2, 8.88, 30.99], [-4.48, 12.31, 29.61], [0.21, 1.99, 29.06], [2.22, 4.8, 28.98], [-6.37, 8.44, 29.06]], "largest_force_eV_per_A": 0.066}, "notes_on_the_results": {"warnings": ["The joined cell has next to no gap in r²SCAN, so the offsets depend on how the states there are filled.", "The joined cell has rearranged, moving an atom of In in CuInS₂ by 2.1 Å, and another search could end elsewhere."]}, "run_times": ["structure search with the learned potential PET-MAD and D3 (186 atoms): 300 s on 16 vCPUs (AMD EPYC).", "r²SCAN+rVV10 potentials and edges of a bulk crystal in our DFT code, 2 runs (3 to 8 atoms): 5 to 6 s each on 16 vCPUs (AMD EPYC).", "HSE06 band edges of a bulk crystal in our DFT code (3 atoms): 20 s on 16 vCPUs (AMD EPYC).", "HSE06 band edges of a bulk crystal in our DFT code (8 atoms): 9 s on 16 vCPUs (AMD EPYC).", "r²SCAN+rVV10 relaxation of a slab in our DFT code, 3 runs (90 to 186 atoms): 131 to 1,174 s each on 16 vCPUs (Intel Xeon).", "r²SCAN+rVV10 single point of a slab in our DFT code, 3 runs (90 to 186 atoms): 76 to 540 s each on 16 vCPUs (Intel Xeon)."]}